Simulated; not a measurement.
{"material": "P6₃/mmc Hf₂S(10-10) on P4₂/mmc PtS(100)", "family": "metals on semiconductors and insulators", "design": {"substrate": "PtS", "film": "Hf2S", "fit": 1}, "method": "One abrupt interface between two stoichiometric slabs in vacuum, at 0 K, with the film strained to the substrate. Indices are on the axes of each space group's standard setting. Each crystal was relaxed beforehand in r²SCAN+rVV10 in VASP. The learned potential PET-MAD ranked its faces and endings, and with D3 chose the arrangement, and but for magnetic metals and some other magnets set the film's thinning and inner displacements and each slab's far face, which DFT holds as they are. r²SCAN+rVV10 in our DFT code (PAW, 480 eV, dipole correction) relaxed up to 6 Å on each side of the interface, and the same atoms of each slab alone, for up to three pairs of endings. The values are those of the pair with the highest work of separation less the cost of its two cuts, which is the potential's less what the bare slabs gain in DFT. Band edges are those of the unstrained bulk crystals in HSE06, plus any spin–orbit shift from r²SCAN in VASP, lined up by the atoms' potentials in each slab's middle, and followed to the interface along any field there.", "check_against_measurements": {"summary": "The barriers were compared with published measurements on 249 pairs, whatever face was measured and with a pair's two barriers related by its measured gap, and were 0.45 eV off for electrons and 0.53 for holes (root mean square), with the largest misses on wide gaps. Their differences between two substrates under one metal beat predicting none, though for electrons only narrowly without the gaps of over 5 eV, but those between two metals on one substrate didn't: they were 0.44 eV off against 0.38, though 70% of those measured at 0.2 eV or more had the right sign. The works were compared with those of 62 pairs, mostly from liquid drops on ceramics or glass and then raised by 28% (the median by which the solid metals' calculated surface energies exceed their liquids' measured surface tensions), and were 0.76 J/m² too high on average, most of all on nitrides, SiC and diamond, and their differences were worse than predicting none (1.04 against 0.54 J/m²). The dipole is unchecked. Where two metals' barriers were calculated to differ by 0.65 eV or more, the measured difference was typically a third of that, so a ranking of metals is the calculation's, and may not hold in real contacts. The 25 electron barriers that were calculated at 0.6 eV or less, with 1.5 eV or more for holes, were 0.5 eV too low on average. About a fifth of the library was added after this comparison: most of its magnets, ordered alloys and semimetals, every crystal of over 24 atoms, and those with Pr, Nd or a noble gas. Eleven electron barriers with those metals, seven of them Cr's, were then 0.77 eV off, or 0.43 without Cr on BN, which was 2.2 eV too low. Three more were stopped unfinished.", "properties": {"electron barrier": {"bar": "missed, with an error in a change of substrate of 0.63 eV, against a bar of 0.40 and 1.31 for predicting no change", "least_change_taken_as_resolved": "0.65 eV"}, "hole barrier": {"bar": "missed, with an error in a change of substrate of 0.80 eV, against a bar of 0.40 and 1.71 for predicting no change", "least_change_taken_as_resolved": "0.8 eV"}}, "failed": {"a barrier's change between two metals on one substrate": "an error of 0.44 eV, against a bar of 0.40 and 0.38 for predicting no change", "work of separation": "an error in a change of 1.04 J/m², against a bar of 0.45 and 0.54 for predicting no change"}}, "known_limit": "Against measurements of liquid metals on crystals with a gap, this method's works of separation did worse than predicting no change. They are those of ideal, clean faces, and can be many times the measured ones, above all on diamond, SiC and nitrides.", "warnings": ["Nothing tests how far the two crystals would react in time, or whether this interface could be grown. Other faces, endings or oxygen contents can give very different values."], "caution": "Some of these results are doubtful; see the notes after them.", "substrate": {"formula": "PtS", "space_group": "P4_2/mmc", "lattice_lengths_A": [3.476, 3.476, 6.121], "face": "(100)", "cells_in_the_ending": 2, "outer_planes_before_relaxing": "PtS₂, Pt₂ at 1.7 Å", "on_the_relaxed_bare_face": "each element's outermost atom lies at a depth of 0.0 Å for S and 0.2 Å for Pt", "hse06_gap_eV": 1.57, "r2scan_rvv10_gap_without_spin_orbit_coupling_eV": 0.8, "spin_orbit_coupling_included": true, "bare_ionisation_energy_eV": 6.27, "bare_electron_affinity_eV": 4.7}, "film": {"formula": "Hf2S", "space_group": "P6_3/mmc", "lattice_lengths_A": [3.366, 3.366, 11.71], "face": "(10-10)", "cells_in_the_ending": 1, "outer_planes_before_relaxing": "S, Hf₂ at 1.0 Å, Hf₂ at 1.9 Å, S₂ at 2.9 Å (the cut goes through a plane of S₂, and leaves it partly filled, with S)", "on_the_relaxed_bare_face": "each element's outermost atom lies at a depth of 0.0 Å for S and 1.1 Å for Hf", "note": "The lattice lengths are the unstrained crystal's, and the bare levels the strained film's.", "bare_work_function_eV": 4.09}, "fit": "1 cell of Hf₂S(10-10) on 2 of PtS(100), with [1-210] along [010], in 42.6 Å² and 80 atoms; the film is strained by +4.5% and +3.3% in the plane and −3.1% along its normal", "values": {"electron_barrier_eV": 1.16, "hole_barrier_eV": 0.41, "work_of_separation_J_per_m2": 3.21, "shortest_distance_across_A": 2.54, "interface_dipole_eV": -1.77}, "standard_errors": {}, "definitions": {"electron_barrier_eV": "The substrate's conduction edge less the Fermi level.", "hole_barrier_eV": "The Fermi level less the substrate's valence edge.", "work_of_separation_J_per_m2": "The energy to part the interface into two relaxed slabs, with the film still strained.", "shortest_distance_across_A": "The shortest distance between an atom of the substrate and one of the film.", "interface_dipole_eV": "How far joining raises the film's levels against the substrate's, from where a common vacuum level puts them."}, "search": ["the learned potential PET-MAD, with D3's dispersion, relaxed 32 placings of 2 pairs of endings, and has a work of separation of 3.46 J/m² for this one", "PtS(100) is made neutral by a partly filled outer plane, and ends, before relaxing and in 2 cells of its face, in PtS₂, Pt₂ at 1.7 Å", "Hf₂S ends, before relaxing and in one cell of its face, in S, Hf₂ at 1.0 Å, Hf₂ at 1.9 Å, S₂ at 2.9 Å (the cut goes through a plane of S₂, and leaves it partly filled, with S)"], "other_endings": ["in the same DFT with PtS ending in Pt, Pt₂S₄ at 1.7 Å, which ranks 0.38 J/m² behind: electron barrier 0.34 eV, hole barrier 1.23 eV, dipole +0.05 eV and work of separation 2.90 J/m², with a bare ionisation energy of 5.27 eV for PtS and S–Pt nearest across (its joined cell's furthest atom, of S, moved 0.23 Å; less sure, for a field in a slab and states deep in a bare slab's gap)"], "bonding": "shortest distance across 2.54 Å (Hf–S, the film's atom first); contacts within 1.17 times their covalent radii and 0.7 Å of both atoms' shortest: Hf–S 14.1 per nm² at 2.54–2.70 Å, Hf–Pt 9.4 per nm² at 2.58–2.86 Å", "structure": {"cell_A": [[3.476, 0.0, 0.0], [0.0, 12.243, 0.0], [0.0, 0.0, 50.4]], "symbols": "Pt S S Pt Pt Pt S S Pt S S Pt Pt Pt S S Pt S S Pt Pt Pt S S Pt S S Pt Pt Pt S S Pt S S Pt Pt Pt S S Pt S S Pt Pt Pt S S Pt S S Pt Pt S Pt S S Hf Hf Hf Hf S S Hf Hf Hf Hf S S Hf Hf Hf Hf S S Hf Hf Hf Hf S", "substrate_atoms": 56, "positions_from_the_learned_potential_A": [[1.71, 12.23, 7.64], [3.45, 10.7, 7.53], [3.45, 1.51, 7.56], [3.46, 9.27, 9.27], [3.46, 2.96, 9.27], [1.73, 12.24, 10.94], [3.47, 10.72, 10.98], [3.48, 7.64, 10.95], [1.74, 6.12, 10.98], [3.48, 4.6, 10.94], [3.47, 1.51, 10.99], [3.47, 9.18, 12.69], [3.47, 3.06, 12.69], [1.74, 0.0, 14.42], [0.0, 10.71, 14.42], [0.0, 7.65, 14.42], [1.74, 6.12, 14.42], [0.0, 4.59, 14.42], [0.0, 1.53, 14.42], [0.0, 9.18, 16.16], [0.0, 3.06, 16.16], [1.74, 0.0, 17.9], [0.0, 10.71, 17.9], [0.0, 7.65, 17.9], [1.74, 6.12, 17.9], [0.0, 4.59, 17.9], [0.0, 1.53, 17.9], [0.0, 9.18, 19.64], [0.0, 3.06, 19.64], [1.74, 0.0, 21.37], [0.0, 10.71, 21.37], [0.0, 7.65, 21.37], [1.74, 6.12, 21.37], [0.0, 4.59, 21.37], [0.0, 1.53, 21.37], [0.0, 9.18, 23.11], [0.0, 3.06, 23.11], [1.74, 0.0, 24.85], [0.0, 10.71, 24.85], [0.0, 7.65, 24.85], [1.74, 6.12, 24.85], [0.0, 4.59, 24.85], [0.0, 1.53, 24.85], [3.47, 9.17, 26.58], [3.48, 3.08, 26.58], [1.73, 0.0, 28.18], [3.47, 10.75, 28.27], [0.01, 7.64, 28.3], [1.75, 6.13, 28.32], [0.01, 4.61, 28.29], [3.47, 1.5, 28.27], [0.01, 9.38, 30.09], [0.0, 2.87, 30.08], [0.03, 7.86, 31.74], [1.76, 6.13, 31.42], [0.03, 4.39, 31.73], [1.77, 6.13, 42.87], [0.03, 4.4, 41.89], [0.03, 7.86, 41.89], [1.77, 2.0, 41.0], [1.77, 10.25, 41.01], [0.03, 6.13, 40.0], [0.03, 0.0, 40.42], [1.77, 4.3, 39.11], [1.77, 7.96, 39.1], [0.03, 1.83, 38.31], [0.03, 10.43, 38.31], [1.77, 6.13, 37.26], [1.77, 0.01, 37.36], [0.03, 4.28, 36.36], [0.03, 7.98, 36.37], [1.77, 1.85, 35.4], [1.77, 10.42, 35.4], [0.03, 6.13, 34.5], [0.03, 0.01, 34.51], [1.77, 4.32, 33.61], [1.77, 7.94, 33.61], [0.03, 1.74, 32.44], [0.04, 10.53, 32.43], [1.77, 0.01, 31.58]], "relaxed_positions_A": [[1.71, 12.23, 7.64], [3.45, 10.7, 7.53], [3.45, 1.51, 7.56], [3.46, 9.27, 9.27], [3.46, 2.96, 9.27], [1.73, 12.24, 10.94], [3.47, 10.72, 10.98], [3.48, 7.64, 10.95], [1.74, 6.12, 10.98], [3.48, 4.6, 10.94], [3.47, 1.51, 10.99], [3.47, 9.18, 12.69], [3.47, 3.06, 12.69], [1.74, 0.0, 14.42], [0.0, 10.71, 14.42], [0.0, 7.65, 14.42], [1.74, 6.12, 14.42], [0.0, 4.59, 14.42], [0.0, 1.53, 14.42], [0.0, 9.18, 16.16], [0.0, 3.06, 16.16], [1.74, 0.0, 17.9], [0.0, 10.71, 17.9], [0.0, 7.65, 17.9], [1.74, 6.12, 17.9], [0.0, 4.59, 17.9], [0.0, 1.53, 17.9], [0.0, 9.18, 19.64], [0.0, 3.06, 19.64], [1.74, 0.0, 21.37], [0.0, 10.71, 21.37], [0.0, 7.65, 21.37], [1.74, 6.12, 21.37], [0.0, 4.59, 21.37], [0.0, 1.53, 21.37], [0.0, 9.18, 23.11], [0.0, 3.06, 23.11], [1.74, 0.0, 24.85], [0.0, 10.71, 24.85], [0.0, 7.65, 24.85], [1.74, 6.12, 24.85], [0.0, 4.59, 24.85], [0.0, 1.53, 24.85], [3.47, 9.17, 26.59], [3.48, 3.07, 26.59], [1.73, 0.0, 28.16], [3.47, 10.75, 28.26], [0.0, 7.63, 28.31], [1.74, 6.12, 28.29], [0.0, 4.61, 28.31], [3.47, 1.5, 28.26], [0.0, 9.41, 30.1], [0.0, 2.84, 30.1], [0.03, 7.9, 31.78], [1.76, 6.13, 31.38], [0.03, 4.35, 31.78], [1.77, 6.13, 42.92], [0.03, 4.4, 41.94], [0.03, 7.86, 41.95], [1.77, 2.0, 41.05], [1.77, 10.24, 41.06], [0.03, 6.13, 40.05], [0.03, 0.0, 40.47], [1.77, 4.3, 39.16], [1.77, 7.96, 39.15], [0.03, 1.83, 38.36], [0.03, 10.43, 38.36], [1.77, 6.12, 37.31], [1.77, 0.0, 37.41], [0.03, 4.26, 36.39], [0.03, 7.99, 36.39], [1.77, 1.84, 35.45], [1.77, 10.41, 35.45], [0.03, 6.13, 34.53], [0.03, 0.0, 34.55], [1.77, 4.36, 33.63], [1.77, 7.89, 33.63], [0.04, 1.73, 32.43], [0.04, 10.53, 32.43], [1.77, 0.01, 31.63]], "largest_force_eV_per_A": 0.038}, "notes_on_the_results": {"warnings": ["PtS's bare levels, and so the dipole, are those of its partly filled plane, and may be far from a real surface's. So may the line-up, where the crystals hardly bond."]}, "run_times": ["structure search with the learned potential PET-MAD and D3 (80 atoms): 192 s on 16 vCPUs (AMD EPYC).", "r²SCAN+rVV10 potentials and edges of a bulk crystal in our DFT code (4 atoms): 8 s on 16 vCPUs (Intel Xeon).", "HSE06 band edges of a bulk crystal in our DFT code (4 atoms): 8 s on 16 vCPUs (Intel Xeon).", "r²SCAN+rVV10 relaxation of a slab in our DFT code, 5 runs (24 to 80 atoms): 79 to 360 s each on 16 vCPUs (AMD EPYC).", "r²SCAN+rVV10 single point of a slab in our DFT code, 5 runs (24 to 80 atoms): 50 to 405 s each on 16 vCPUs (AMD EPYC, Intel Xeon)."]}